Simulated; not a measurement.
{"series": "Adsorption of tBuOH on α-Al₂O₃(0001)", "what_changes": "how the surface is ended", "about": "These values are gathered from the members' own records, and the series may have further members that aren't given here. A pair of members is compared in the methods that have both. The methods disagree on it if two put it in opposite orders, each by more than any stated margin, and it's otherwise too close to tell if one is within that margin. Signs are counted likewise. A percentage is null where the mean size is within the margin. Agreement between methods doesn't show that they're right.", "quantities": [{"quantity": "adsorption energy, in eV", "methods_and_checks": ["Plane-wave PAW DFT, with one adsorbate in a periodic slab's cell. A learned potential proposed the poses, r²SCAN+rVV10 relaxed the best, and the other functionals took its lowest structure, which they relaxed again on metals and left as it was elsewhere, so another form may be lower in them. Each value is for the lowest structure found in which the adsorbate stays whole, counted from the clean slab and the free adsorbate, and is negative for binding. A member that reacted in every start, or in effect in its lowest structure, is missing. Reactions weren't searched for and no barrier was calculated, so a member with no remark on a lower product may be only metastable too. Members can also differ in their cell, as each one's coverage shows, and unlike surfaces in their slab's thickness and in how fully they're ended."], "members": [{"member": "bare α-Al₂O₃(0001)", "note": "0.7 per nm²; O bonded to the surface's Al at 1.88 Å", "r²SCAN+rVV10": -1.88, "rev-vdW-DF2": -1.69, "RPBE-D3": -1.65, "HSE06-D3": -1.93, "ωB97M-V": -1.89}, {"member": "fluorinated α-Al₂O₃(0001), with 15.3 bridging F per nm²", "note": "0.7 per nm²; no bond to the surface; its class is unchecked against measurements", "r²SCAN+rVV10": -0.35, "rev-vdW-DF2": -0.29, "RPBE-D3": -0.3, "HSE06-D3": -0.37, "ωB97M-V": -0.38}, {"member": "hydroxylated α-Al₂O₃(0001), with 15.3 bridging OH per nm²", "note": "0.7 per nm²; hydrogen-bonded; its class is unchecked against measurements", "r²SCAN+rVV10": -0.86, "rev-vdW-DF2": -0.8, "RPBE-D3": -0.79, "HSE06-D3": -0.87, "ωB97M-V": -0.84}], "agreement": {"margin": 0.05, "all methods": {"on_each_member's_sign": {"agree": 3, "disagree": 0}, "on_each_pair's_order": {"agree": 3, "disagree": 0}}, "rev-vdW-DF2 against r²SCAN+rVV10": {"on_each_member's_sign": {"agree": 3, "disagree": 0}, "on_each_pair's_order": {"agree": 3, "disagree": 0}, "mean_difference": 0.103, "mean_absolute_difference_as_percent_of_the_mean_size": 10.0, "mean_absolute_difference_in_changes_between_members_as_percent_of_their_mean_size": 8.5}, "RPBE-D3 against r²SCAN+rVV10": {"on_each_member's_sign": {"agree": 3, "disagree": 0}, "on_each_pair's_order": {"agree": 3, "disagree": 0}, "mean_difference": 0.117, "mean_absolute_difference_as_percent_of_the_mean_size": 11.3, "mean_absolute_difference_in_changes_between_members_as_percent_of_their_mean_size": 11.8}, "HSE06-D3 against r²SCAN+rVV10": {"on_each_member's_sign": {"agree": 3, "disagree": 0}, "on_each_pair's_order": {"agree": 3, "disagree": 0}, "mean_difference": -0.0267, "mean_absolute_difference_as_percent_of_the_mean_size": 2.6, "mean_absolute_difference_in_changes_between_members_as_percent_of_their_mean_size": 2.6}, "ωB97M-V against r²SCAN+rVV10": {"on_each_member's_sign": {"agree": 3, "disagree": 0}, "on_each_pair's_order": {"agree": 3, "disagree": 0}, "mean_difference": -0.00667, "mean_absolute_difference_as_percent_of_the_mean_size": 1.9, "mean_absolute_difference_in_changes_between_members_as_percent_of_their_mean_size": 3.3}}}]}